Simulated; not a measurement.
{"reaction": "Ir(EtCp)(cod) + H → Ir(cyclo[C(CH2CH2)CHCHCHCH])(cod) + H2", "what": "Abstraction in the gas: H takes H from C.", "abbreviations": {"EtCp": "ethylcyclopentadienyl, C7H9", "cod": "1,5-cyclooctadiene, C8H12"}, "about": "One reaction of two uncharged molecules in the gas. The first is a precursor for atomic layer or chemical vapour deposition, a fragment of one or the product of its earlier exchanges, and the other a co-reactant, etchant, by-product or radical that it may meet. Such reactions run where doses overlap, and are only analogues of those on a surface. The reaction was listed by rule, so the same pair may react faster in another way, and its molecules may never have been made. Each is taken as a monomer, though some, such as BH3 and many of Al's, dimerise. Formulas show which atoms are joined, and no multiple bonds.", "method": {"program": "PySCF 2.15.1, in Gaussian basis sets with density fitting. Elements beyond Kr have scalar-relativistic core potentials, and lighter ones no relativity.", "search": "The learned potential OrbMol-v2 searched each molecule's shapes, conformers and spins. It sought the path from random guesses with the bonds half made, and by drawing the free molecules together, and followed each saddle down on both sides. Isomers of one complex are taken to interconvert freely.", "structures": "The lowest few forms of each molecule and the lowest path's saddles were relaxed in ωB97X-D3(BJ), in def2-TZVP with def2-SVP on C and H. So were that path's intermediates, and the reactants' complex and the deepest one where the potential binds them by over 34 kJ/mol, in one whole spin. That functional also gave the harmonic vibrations (by finite differences), the dipoles, the Mayer bond orders and the Hirshfeld charges, whose free atoms are spherical, spin-restricted Hartree–Fock ones.", "energies": "Single points on those structures in def2-TZVPD, with no counterpoise correction. ωB97M-V is the main method, and each molecule has the spin that is lowest in it. Open shells are unrestricted, and so is a singlet saddle, pair's complex or molecule with a partly filled d shell, where ωB97X-D3(BJ) finds that lower. Those states were tested for stability only in that functional, from which the others start. The d⁰ molecules of Cr, Ru and Os were tested too, unless a doubt says otherwise, but are taken as open shells only where all four functionals prefer that by 8 kJ/mol or more, since exact exchange favours it. Other singlet molecules are restricted and untested. r²SCAN has no exact exchange, and usually puts barriers too low. Spin–orbit coupling is left out, but for the levels of free O, OH and halogen atoms, which are from separate first-order PBE0 runs in our DFT code.", "thermal_terms": "Ideal gases at 1 bar, of rigid rotors with unscaled harmonic vibrations, each in one conformer. The entropy of modes under about 100 cm⁻¹ is damped by Grimme's formula. All the methods share these terms.", "rates": "Transition-state theory from the free reactants over each saddle, with Eckart's tunnelling. That is in series with their meeting, as hard spheres 5 Å across, and with the products' parting, by detailed balance with such a meeting (or for a single product, with its falling apart at kT/h). They're forward rates, in the limit of high pressure, with any complex in a steady state. An error of 10 kJ/mol changes one eightfold at 300 °C. The shared entropies' error can be tenfold too, and isn't in the spread."}, "known_errors": ["Against measurements on small molecules, ωB97M-V missed three of our five marks. Its reaction enthalpies are off by 7 kJ/mol on average (8%) in 27 cases with no transition metal, which passed, and by 20 (24%) in 14 with one, which missed. Its 16 rates of abstraction are off threefold on average, which passed. Its 12 other rates are off twentyfold, and their changes between like cases by 106%, which missed. The worst are its only two of transition metals: Ti(NMe2)4 with NH3 is ten million times too slow, for no known reason, and Fe(CO)4 with H2, which changes spin, 20,000 times too fast. Its 20 activation energies are off by 7 kJ/mol (42%), which missed. In that order CCSD(T), which lacks that Ti case, is off by 6%, 16%, elevenfold, eightfold and 21%. Four more cases have no calculated rate. Nearly all the rates are of silanes and germanes, and none is of Mo, W, Ru, Rh or Ir, nor of an exchange between centres, a silylation, an addition to an oxo or a transfer of O.", "In 47 random cases with a rate, most of them small, a separate search from other random starts gave one over ten times higher in 1 (2%), by 300,000 times, and over ten times lower in 2.", "DFT refines only the potential's lowest saddle for a stage, unless that fails. "], "molecules": {"Ir(EtCp)(cod)": {"spin": "singlet", "reacting_bonds": ["C–H 1.10 Å, order 0.97"], "charges_e": ["Ir +0.19", "C -0.12"], "dipole_D": 1.19, "symmetry_number": 1}, "H": {"spin": "doublet", "dipole_D": 0.0, "symmetry_number": 1}, "Ir(cyclo[C(CH2CH2)CHCHCHCH])(cod)": {"spin": "doublet", "charges_e": ["Ir +0.19"], "dipole_D": 1.15, "symmetry_number": 1}, "H2": {"spin": "singlet", "reacting_bonds": ["H–H 0.76 Å, order 1.00"], "dipole_D": 0.0, "symmetry_number": 2}}, "reaction_enthalpy_at_298_K_kJ_mol": {"ωB97M-V": -7.7, "PW6B95-D3(BJ)": -10.4, "PBE0-D3(BJ)": -6.3, "r²SCAN-D4": -26.4, "range": "20.1 kJ/mol, 158% of their mean size", "signs": "agree"}, "of_which_zero_point_kJ_mol": -13.1, "reaction_entropy_at_298_K_J_mol_K": 24.0, "ωB97M-V_reaction_free_energy_at_1_bar_kJ_mol": {"100 °C": -16.8, "200 °C": -19.7, "300 °C": -22.7, "400 °C": -25.9}, "paths": [{"whole_spin": "doublet", "tries": 224, "path": "The lowest found. A lower one may exist.", "stages": [{"saddle_between": "the reactants' complex and the products' complex, by descents on the potential, whose saddle is like this one", "imaginary_mode_cm-1": "1356i", "enthalpy_over_the_free_reactants_at_298_K_kJ_mol": {"ωB97M-V": 36.9, "PW6B95-D3(BJ)": 28.7, "PBE0-D3(BJ)": 24.6, "r²SCAN-D4": 8.4, "range": "28.5 kJ/mol, 116% of their mean size", "signs": "agree"}, "of_which_zero_point_kJ_mol": -6.4, "entropy_at_298_K_J_mol_K": -98.3, "parting": ["C–H 1.39 Å, order 0.44"], "forming": ["H–H 0.93 Å, order 0.55"], "charge_on_the_first_reactants_atoms_e": 0.04, "spin_on_them": 0.62, "structure_Å": "Ir 0.00 0.00 0.00; C 2.54 -2.76 -0.29; H 2.92 -3.73 -0.64; H 2.21 -2.11 -1.11; H 3.72 -2.16 0.12; C 1.61 -2.83 0.89; H 2.11 -3.32 1.74; H 0.75 -3.47 0.64; C 1.08 -1.49 1.34; C 1.79 -0.26 1.39; H 2.82 -0.10 1.07; C 0.90 0.76 1.89; H 1.16 1.81 2.05; C -0.35 0.15 2.20; H -1.22 0.64 2.66; C -0.25 -1.23 1.81; H -1.03 -1.98 1.92; C -0.63 -1.16 -1.63; H -0.50 -2.23 -1.44; C -1.76 -0.53 -0.99; H -2.39 -1.19 -0.38; C -2.52 0.65 -1.57; H -3.21 1.01 -0.79; H -3.15 0.33 -2.43; C -1.57 1.79 -1.96; H -2.08 2.76 -1.83; H -1.30 1.74 -3.03; C -0.30 1.77 -1.11; H -0.16 2.65 -0.48; C 0.90 1.10 -1.54; H 1.85 1.55 -1.21; C 1.01 0.33 -2.85; H 1.98 -0.19 -2.84; H 1.05 1.02 -3.71; C -0.12 -0.70 -3.00; H -0.95 -0.29 -3.60; H 0.25 -1.57 -3.57; H 4.51 -1.78 0.43"}], "lowest_complexes_found": [{"what": "the reactants' complex", "enthalpy_over_the_free_reactants_at_298_K_kJ_mol": {"ωB97M-V": 0.7, "PW6B95-D3(BJ)": -0.7, "PBE0-D3(BJ)": -1.0, "r²SCAN-D4": -1.3, "range": "2.0 kJ/mol, of values near zero", "signs": "too near zero to tell"}, "entropy_at_298_K_J_mol_K": -64.9, "parting": ["C–H 1.10 Å, order 0.97"], "forming": ["H–H 6.53 Å, order 0.00"], "charge_on_the_first_reactants_atoms_e": -0.02, "spin_on_them": 0.03}]}], "rates": {"°C": [100, 200, 300, 400], "log10_rate_constant_cm3_per_molecule_and_s": {"ωB97M-V": [-16.1, -15.1, -14.4, -13.8], "PW6B95-D3(BJ)": [-15.0, -14.2, -13.6, -13.2], "PBE0-D3(BJ)": [-14.4, -13.7, -13.2, -12.8], "r²SCAN-D4": [-12.3, -12.0, -11.8, -11.6], "range": [3.8, 3.1, 2.6, 2.2]}, "ωB97M-V_log10_chance_per_collision": [-7.5, -6.5, -5.8, -5.3], "ωB97M-V_limited_at_300_°C_by": "a saddle", "ωB97M-V_tunnelling_factor_at_the_highest_saddle": [3.7, 2.2, 1.7, 1.5]}, "run_times": ["search over shapes, conformers and spins, with the learned potential OrbMol-v2, 2 runs (36 to 37 atoms): 278 to 293 s each on 16 vCPUs (AMD EPYC).", "ωB97X-D3(BJ) relaxations and vibrations, and single points in four functionals, in PySCF, 2 runs (36 to 37 atoms): 11,325 to 11,503 s each on 16 vCPUs (AMD EPYC).", "ωB97X-D3(BJ) relaxations and vibrations, and single points in four functionals, in PySCF, 2 runs (1 to 2 atoms): 3 to 8 s each on 4 vCPUs (AMD EPYC).", "search over shapes, conformers and spins, with the learned potential OrbMol-v2 (2 atoms): 12 s on 4 vCPUs (Intel Xeon).", "search for a reaction's path, with the learned potential OrbMol-v2, 2 runs (38 atoms): 1,801 to 3,571 s each on 16 vCPUs (AMD EPYC).", "ωB97X-D3(BJ) saddle search and vibrations, and single points in four functionals, in PySCF (38 atoms): 8,643 s on 16 vCPUs (AMD EPYC).", "ωB97X-D3(BJ) relaxation of a complex, its vibrations, and single points in four functionals, in PySCF (38 atoms): 9,670 s on 16 vCPUs (AMD EPYC)."]}